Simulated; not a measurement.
{"reaction": "HfI4 + Si(NH2)4 → Hf(NH2)I3 + SiI(NH2)3", "site": "Si(NH2)4 stands for an amino group. The surface is silicon nitride.", "what": "Exchange. It breaks Hf–I and Si–N, and makes Hf–N and Si–I.", "about": "In area-selective deposition, unwanted growth often starts at a few sites or flaws of the surface that should stay bare. This is one first reaction at such a site, of a precursor, a fragment of one, an inhibitor, a co-reactant or a by-product. The second reactant is a small molecule that stands for one site of a surface, and its other groups only cap the bonds that would go on into the solid. It's free in the gas, so it lacks the solid's stiffness, crowding and neighbouring sites, and a cap that bends round and binds can set a value or a trend. Each molecule is taken as a monomer, though some dimerise, as many of Al's do. The entropies and rates are those of two free molecules, so they don't give a chance of sticking to a surface. The reaction was listed by rule, so the same pair may react faster in another way, and its molecules may never have been made. A complex may be held by a cap, and needn't be the lowest. Formulas show which atoms were joined at the start, and no multiple bonds.", "method": {"program": "PySCF 2.15.1, in Gaussian basis sets with density fitting. Elements beyond Kr have scalar-relativistic core potentials, and lighter ones no relativity.", "search": "The learned potential OrbMol-v2 searched each molecule's shapes, conformers and spins. It sought the path from random guesses with the bonds half made, and by drawing the free molecules together, and followed each saddle down on both sides. Isomers of one complex are taken to interconvert freely.", "structures": "The lowest few forms of each molecule and the lowest path's saddles were relaxed in ωB97X-D3(BJ), in def2-TZVP with def2-SVP on C and H. So were that path's intermediates, and the reactants' complex and the deepest one where the potential binds them by over 34 kJ/mol, in one whole spin. That functional also gave the harmonic vibrations (by finite differences), the dipoles, the Mayer bond orders and the Hirshfeld charges, whose free atoms are spherical, spin-restricted Hartree–Fock ones.", "energies": "Single points on those structures in def2-TZVPD, with no counterpoise correction. ωB97M-V is the main method, and each molecule has the spin that is lowest in it. Open shells are unrestricted, and so is a singlet saddle, pair's complex or molecule with a partly filled d shell, where ωB97X-D3(BJ) finds that lower. Those states were tested for stability only in that functional, from which the others start. The d⁰ molecules of Cr, Ru and Os were tested too, unless a doubt says otherwise, but are taken as open shells only where all four functionals prefer that by 8 kJ/mol or more, since exact exchange favours it. Other singlet molecules are restricted and untested. r²SCAN has no exact exchange, and usually puts barriers too low. Spin–orbit coupling is left out, but for the levels of free O, OH and halogen atoms, which are from separate first-order PBE0 runs in our DFT code.", "CCSD(T)": "On restricted Hartree–Fock orbitals with a frozen core, in def2-TZVPP, plus MP2's change on going to def2-QZVPP. It isn't extrapolated to a complete basis. Transition metals' outer s and p shells, and the d shells of Ga to Br and In to I, are correlated in these valence bases with no counterpoise correction, which overbinds their saddles and complexes (by up to 26 kJ/mol, or 39%, in a few tests in MP2).", "thermal_terms": "Ideal gases at 1 bar, of rigid rotors with unscaled harmonic vibrations, each in one conformer. The entropy of modes under about 100 cm⁻¹ is damped by Grimme's formula. All the methods share these terms.", "rates": "Transition-state theory from the free reactants over each saddle, with Eckart's tunnelling. That is in series with their meeting, as hard spheres 5 Å across, and with the products' parting, by detailed balance with such a meeting (or for a single product, with its falling apart at kT/h). They're forward rates, in the limit of high pressure, with any complex in a steady state. An error of 10 kJ/mol changes one eightfold at 300 °C. The shared entropies' error can be tenfold too, and isn't in the spread."}, "known_errors": ["Against measurements on small molecules, ωB97M-V missed three of our five marks. Its reaction enthalpies are off by 7 kJ/mol on average (8%) in 27 cases with no transition metal, which passed, and by 20 (24%) in 14 with one, which missed. Its 16 rates of abstraction are off threefold on average, which passed. Its 12 other rates are off twentyfold, and their changes between like cases by 106%, which missed. The worst are its only two of transition metals: Ti(NMe2)4 with NH3 is ten million times too slow, for no known reason, and Fe(CO)4 with H2, which changes spin, 20,000 times too fast. Its 20 activation energies are off by 7 kJ/mol (42%), which missed. In that order CCSD(T), which lacks that Ti case, is off by 6%, 16%, elevenfold, eightfold and 21%. Four more cases have no calculated rate. Nearly all the rates are of silanes and germanes, and none is of Mo, W, Ru, Rh or Ir, nor of an exchange between centres, a silylation, an addition to an oxo or a transfer of O.", "In 47 random cases with a rate, most of them small, a separate search from other random starts gave one over ten times higher in 1 (2%), by 300,000 times, and over ten times lower in 2.", "DFT refines only the potential's lowest saddle for a stage, unless that fails. ", "No site's model was checked against a measurement on a surface. So a small difference between two sites may be chance."], "molecules": {"HfI4": {"spin": "singlet", "reacting_bonds": ["Hf–I 2.64 Å, order 1.26"], "charges_e": ["Hf +0.39"], "dipole_D": 0.0, "symmetry_number": 12}, "Si(NH2)4": {"spin": "singlet", "reacting_bonds": ["Si–N 1.72 Å, order 1.18"], "charges_e": ["Si +0.46"], "dipole_D": 0.01, "symmetry_number": 4}, "Hf(NH2)I3": {"spin": "singlet", "reacting_bonds": ["Hf–N 1.99 Å, order 1.26"], "charges_e": ["Hf +0.51"], "dipole_D": 2.53, "symmetry_number": 1}, "SiI(NH2)3": {"spin": "singlet", "reacting_bonds": ["Si–I 2.45 Å, order 1.03"], "charges_e": ["Si +0.41"], "dipole_D": 2.81, "symmetry_number": 1}}, "reaction_enthalpy_at_298_K_kJ_mol": {"ωB97M-V": 34.0, "PW6B95-D3(BJ)": 42.9, "PBE0-D3(BJ)": 36.9, "r²SCAN-D4": 37.4, "CCSD(T)": 44.1, "range": "10.1 kJ/mol, 26% of their mean size", "signs": "agree"}, "of_which_zero_point_kJ_mol": -6.6, "reaction_entropy_at_298_K_J_mol_K": 72.9, "ωB97M-V_reaction_free_energy_at_1_bar_kJ_mol": {"100 °C": 6.7, "200 °C": -1.1, "300 °C": -8.9, "400 °C": -16.8}, "paths": [{"whole_spin": "singlet", "tries": 112, "path": "The lowest found. A lower one may exist.", "stages": [{"imaginary_mode_cm-1": "42i", "enthalpy_over_the_free_reactants_at_298_K_kJ_mol": {"ωB97M-V": -54.1, "PW6B95-D3(BJ)": -51.9, "PBE0-D3(BJ)": -58.0, "r²SCAN-D4": -42.9, "range": "15.1 kJ/mol, 29% of their mean size", "signs": "agree"}, "of_which_zero_point_kJ_mol": 8.2, "entropy_at_298_K_J_mol_K": -183.5, "parting": ["Hf–I 4.27 Å, order 0.09", "Si–N 1.78 Å, order 0.95"], "forming": ["Hf–N 2.27 Å, order 0.60", "Si–I 3.62 Å, order 0.11"], "other_bonds_between_the_two": ["Hf–N 2.29 Å, order 0.56", "I–H 2.51 Å, order 0.17", "I–H 2.49 Å, order 0.17"], "charge_on_the_first_reactants_atoms_e": -0.38, "structure_Å": "Hf 0.00 0.00 0.00; I -2.18 -0.28 1.55; I -0.84 0.95 -2.29; I 1.16 2.00 1.38; I 1.30 -2.76 -3.00; N 2.17 -1.66 2.11; H 2.28 -0.68 2.35; H 2.12 -2.26 2.91; Si 1.95 -2.20 0.52; N 2.14 -0.71 -0.44; H 2.15 -0.99 -1.44; H 2.90 -0.08 -0.23; N 2.75 -3.63 0.21; H 2.64 -4.06 -0.70; H 3.63 -3.85 0.65; N 0.21 -2.26 0.13; H 0.10 -2.65 -0.82; H -0.40 -2.73 0.79"}], "lowest_complexes_found": [{"what": "the reactants' complex", "enthalpy_over_the_free_reactants_at_298_K_kJ_mol": {"ωB97M-V": -168.8, "PW6B95-D3(BJ)": -166.1, "PBE0-D3(BJ)": -162.6, "r²SCAN-D4": -144.0, "range": "24.8 kJ/mol, 15% of their mean size", "signs": "agree"}, "entropy_at_298_K_J_mol_K": -179.4, "parting": ["Hf–I 2.78 Å, order 0.99", "Si–N 1.78 Å, order 0.97"], "forming": ["Hf–N 2.36 Å, order 0.46", "Si–I 3.72 Å, order 0.03"], "other_bonds_between_the_two": ["Hf–N 2.36 Å, order 0.46"], "charge_on_the_first_reactants_atoms_e": -0.38}]}], "rates": {"°C": [100, 200, 300, 400], "log10_rate_constant_cm3_per_molecule_and_s": {"ωB97M-V": [-10.7, -10.3, -11.1, -11.8], "PW6B95-D3(BJ)": [-11.9, -10.8, -11.3, -12.0], "PBE0-D3(BJ)": [-11.1, -10.2, -10.8, -11.5], "r²SCAN-D4": [-11.2, -11.3, -12.1, -12.7], "range": [1.2, 1.1, 1.3, 1.2]}, "ωB97M-V_log10_chance_per_collision": [-1.1, -0.7, -1.6, -2.3], "ωB97M-V_limited_at_300_°C_by": "a saddle", "ωB97M-V_tunnelling_factor_at_the_highest_saddle": [1.0, 1.0, 1.0, 1.0]}, "doubts": ["Some of these results are doubtful; see the notes after them."], "notes_on_the_results": {"doubts": ["The pair has a bound form at -169 kJ/mol in ωB97M-V, far under both the free reactants and the products. Unless only a cap holds that, the molecule may stay on the site instead, or react in another way.", "The highest saddle is also held by another of the model's groups (Hf–N 2.29 Å, order 0.56; I–H 2.51 Å, order 0.17; I–H 2.49 Å, order 0.17). Unless that is a neighbouring group of the site itself, a surface may not offer it, so the saddle may lie too low.", "Its highest saddle lies below the free reactants in electronic energy, where transition-state theory overstates the rate. No barrier was sought on the way into the complex before it.", "At 100 °C and 1 bar a complex's free energy in ωB97M-V is 101 kJ/mol under both the free reactants' and the products'. So once collisions have cooled it the pair can be held there, and the products may come far more slowly than this rate, which counts only free reactants."]}, "run_times": ["search over shapes, conformers and spins, with the learned potential OrbMol-v2, 4 runs (5 to 13 atoms): 14 to 44 s each on 4 vCPUs (AMD EPYC).", "ωB97X-D3(BJ) relaxations and vibrations, and single points in four functionals, in PySCF, 4 runs (5 to 13 atoms): 249 to 632 s each on 8 vCPUs (AMD EPYC).", "search for a reaction's path, with the learned potential OrbMol-v2 (18 atoms): 474 s on 16 vCPUs (AMD EPYC).", "ωB97X-D3(BJ) saddle search and vibrations, and single points in four functionals, in PySCF (18 atoms): 2,291 s on 32 vCPUs (Intel Xeon).", "ωB97X-D3(BJ) relaxation of a complex, its vibrations, and single points in four functionals, in PySCF (18 atoms): 1,970 s on 32 vCPUs (AMD EPYC).", "CCSD(T) in a triple-zeta basis, and MP2 in that and a quadruple-zeta one, in PySCF, 3 runs (5 to 11 atoms): 381 to 1,367 s each on 16 vCPUs (AMD EPYC, Intel Xeon).", "CCSD(T) in a triple-zeta basis, and MP2 in that and a quadruple-zeta one, in PySCF (13 atoms): 657 s on 8 vCPUs (AMD EPYC)."]}